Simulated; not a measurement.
{"formula": "Ca2Ag3TaO6", "space_group": "C2/m", "property": "orbital make-up of the electronic states", "method": {"name": "r²SCAN, with Löwdin's projections of the states", "program": "our DFT code", "known_error": "In our tests on 61 crystals, our DFT code and VASP agreed within 0.05 eV on a centre and 1 point on a share nine times in ten, but another choice of orbitals often changes a share by 10 to 60% of itself, and typically moves a centre by 0.1 eV, or by 0.3 for an early metal's d and 0.7 for a metal's p."}, "notes": ["Our DFT code projects the states on free atoms' orbitals, made orthogonal by Löwdin's method, and our own script averages over energy, so counts and shares are approximate.", "A shell's centre is the mean energy of the middle 80% of its filled states, over all its element's atoms, and its marks are the means around their 10% and 90% points. Its count includes its share of the bonds, so a formally empty shell has one too.", "What a shell has below the lowest energy that is counted, as in the 2s bands of N, O and F, is left out, so its count can be short.", "Energies are from the valence-band top, and states are counted down to −12 eV. A shell may have gaps between its marks, so its centre is a mean and needn't be a level. Weight in a distant band can pull a mark far out, and the centre too.", "The shares of the highest filled and the lowest empty state are means over any states that are degenerate with them. Those within 0.3 eV can differ, since a flatter band nearby can outweigh that state.", "The empty d shell of Ca is projected on for the shares, and not for the counts.", "The d shell of Ca is wide enough to take in part of the neighbours' states, so its weight in the filled states can be too high.", "These states are calculated without spin–orbit coupling, which would split Ta 5d.", "The remaining notes are on the crystal's structure and ground state.", "r²SCAN puts Cu's and Ag's filled d levels too high, so such a compound's gap is typically 0.8 to 1.5 eV too narrow, and can close."], "caution": "Some of these results are doubtful; see the notes after them.", "values": {"filled_shells": {"Ag 4d": {"electrons_per_atom": 9.7, "centre_eV": -2.65, "lower_mark_eV": -4.2, "upper_mark_eV": -0.9}, "Ta 5d": {"electrons_per_atom": 2.3, "centre_eV": -4.15, "lower_mark_eV": -5.4, "upper_mark_eV": -2.1}, "O 2p": {"electrons_per_atom": 5.1, "centre_eV": -2.76, "lower_mark_eV": -4.9, "upper_mark_eV": -0.8}}, "shares_within_0.3_eV_of_the_valence_band_top_percent": {"Ag 4d": 48, "O 2p": 36, "Ca 3d": 1, "Ta 5d": 1, "the rest": 14}, "shares_within_0.3_eV_of_the_conduction_band_bottom_percent": {"Ta 5d": 20, "Ag 4d": 16, "O 2p": 11, "Ca 3d": 1, "the rest": 52}, "shares_of_the_highest_filled_state_percent": {"Ag 4d": 49, "O 2p": 38, "Ca 3d": 1, "the rest": 12}, "shares_of_the_lowest_empty_state_percent": {"Ta 5d": 21, "Ag 4d": 18, "O 2p": 7, "Ca 3d": 1, "the rest": 54}}, "structure": {"cell": {"a": 5.827, "b": 10.102, "c": 6.546, "beta": 107.6}, "sites": [["Ag", "2a", 0, 0, 0], ["Ag", "4g", 0, 0.3477, 0], ["Ca", "4h", 0, 0.1667, 0.5], ["Ta", "2d", 0, 0.5, 0.5], ["O", "4i", 0.1522, 0, 0.3289], ["O", "8j", 0.0871, 0.3547, 0.3299]], "relaxed_in": "r²SCAN", "starting_structure": "a guess, made by putting other elements into another crystal's structure, and relaxing or resizing it with learned potentials"}, "ground_state": {"method": "r²SCAN", "program": "our DFT code", "energy_above_hull_meV_per_atom": 0, "magnetic_order": "none"}, "notes_on_the_results": {"notes": ["The rest of the states lies in shells that aren't named, such as most elements' outer s, or in no orbital, as between the atoms. At the conduction-band bottom it is so large that the named shells are a poor description. Most metals' empty p shells aren't projected on, so their neighbours' counts and shares take in part of that weight."]}, "run_times": {"this_property": ["Our DFT code, r²SCAN single point with density of states, 2 runs (12 atoms, 100 k-points, 1,296-point k-mesh for the density of states): 18 to 22 s each on 16 vCPUs (AMD EPYC).", "Of these, the runs added for the analysis of the shells (methods run: r²SCAN) used 4.8 vCPU-minutes.", "Of these, the runs added for the analysis of the band edges (methods run: r²SCAN) used 5.9 vCPU-minutes.", "A calculation may also rest on runs that weren't added for it."]}}